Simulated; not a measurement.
{"formula": "SrBiO(AsO4)", "space_group": "P-1", "property": "elastic stiffness", "method": {"name": "r²SCAN, from the stresses under strains of about 1% with the atoms relaxed, at 0 K", "program": "dft", "known_error": "In our tests of r²SCAN on semiconductors and insulators without moments, the bulk modulus was typically 6% from the measured one (167 crystals), and the shear modulus 4%, mostly too high (57)."}, "notes": ["The constants are the independent ones, in Voigt's notation, with x along a and y in the plane of a and b.", "The first three moduli are a polycrystal's, as Hill's means of Reuss's and Voigt's bounds, and they give the sound speeds and the Debye temperature. The hydrostatic bulk modulus is a single crystal's, in the limit of zero pressure. The minimum conductivity is Cahill's estimate of what vibrations alone would carry in the same solid fully disordered, at high temperature, and isn't the crystal's.", "An elastically stable crystal can still have unstable vibrations.", "The values leave out spin–orbit coupling.", "The remaining notes are on the crystal's structure and ground state.", "With spin–orbit coupling a gap in r²SCAN is usually too narrow, so it needn't be nearer the real one than the gap without."], "caution": "Some of these results are doubtful; see the notes after them.", "values": {"bulk_modulus_GPa": 42.0, "shear_modulus_GPa": 28.2, "young_modulus_GPa": 69.2, "poisson_ratio": 0.23, "elastically_stable": true, "elastic_constants_GPa": {"C11": 73.5, "C12": 21.5, "C13": 24.1, "C22": 99.7, "C23": 18.1, "C33": 107, "C44": 29.2, "C55": 39.9, "C66": 26.5, "C14": -0.2, "C15": -0.3, "C16": 13.3, "C24": 3.1, "C25": 11.0, "C26": -2.7, "C34": -5.6, "C35": -14.8, "C36": 21.3, "C45": 18.2, "C46": 3.4, "C56": 6.9}, "density_g_per_cm3": 5.94, "hydrostatic_bulk_modulus_GPa": 38.6, "bulk_modulus_bounds_GPa": [38.6, 45.3], "shear_modulus_bounds_GPa": [22.9, 33.6], "universal_anisotropy_index": 2.5, "bulk_over_shear_modulus": 1.49, "young_moduli_along_x_y_z_GPa": [60.1, 80.5, 71.5], "linear_compressibilities_along_x_y_z_per_TPa": [11.7, 4.95, 9.27], "longitudinal_sound_speed_km_per_s": 3.66, "transverse_sound_speed_km_per_s": 2.18, "mean_sound_speed_km_per_s": 2.41, "debye_temperature_K": 286, "minimum_lattice_thermal_conductivity_W_per_m_K": 0.71}, "structure": {"cell": {"a": 5.859, "b": 7.063, "c": 7.11, "alpha": 105.67, "beta": 110.55, "gamma": 100.45}, "sites": [["Sr", "2i", 0.1816, 0.115, 0.3287], ["Bi", "2i", 0.4087, 0.7448, 0.9646], ["As", "2i", 0.1802, 0.656, 0.3672], ["O", "2i", 0.0433, 0.226, 0.6315], ["O", "2i", 0.0533, 0.4061, 0.2003], ["O", "2i", 0.2602, 0.9941, 0.969], ["O", "2i", 0.3716, 0.6666, 0.6154], ["O", "2i", 0.3885, 0.8006, 0.3034]], "relaxed_in": "r²SCAN", "starting_structure": "a guess, made by putting other elements into another crystal's structure, and relaxing or resizing it with learned potentials"}, "ground_state": {"method": "r²SCAN", "program": "dft", "energy_above_hull_meV_per_atom": 0, "magnetic_order": "none"}, "notes_on_the_results": {"notes": ["The crystal is so anisotropic that its polycrystal's shear modulus, and what follows from that, is only a rough guide.", "The remaining notes are on the crystal's structure and ground state.", "Without spin–orbit coupling, a wide gap in r²SCAN of an oxide of Bi is typically within about 10% of the measured edge of absorption."]}, "run_times": {"this_property": ["r²SCAN relaxation in a fixed cell for the elastic constants, 13 runs (16 atoms, 80 k-points): from 15 s (4 steps) to 30 s (7 steps) on 16 vCPUs (AMD EPYC), summing to 5.2 min."]}}